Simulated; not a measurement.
{"formula": "Rb4Ru2OCl10", "space_group": "I4/mmm", "property": "Bader charges", "method": {"name": "r²SCAN+rVV10, with Bader's analysis of the density", "program": "our DFT code", "known_error": "In our tests on over 100 crystals, our DFT code's and VASP's mean charges of an element differed by 0.01 e in the median, and by about 0.3 e at most, in perchlorates, where our DFT code's match a calculation with all the electrons."}, "notes": ["Sites are numbered by element in the order of the structure's list, and are given only where an element's atoms differ by 0.05 e or more.", "A Bader charge is not an oxidation state: in a salt it's usually smaller, and in an alloy it also counts how the atoms share the space.", "Our own script averages the atoms' charges, and gives any maximum of the density on a bond between two like atoms of a non-metal or metalloid to those atoms."], "caution": "The crystal's structure or ground state is in some doubt; see the notes after the results.", "values": {"mean_charges_e": {"Rb": 0.87, "Ru": 1.48, "O": -0.75, "Cl": -0.57}, "charges_of_unlike_sites_e": {"Cl1": -0.52, "Cl2": -0.58}, "mean_basin_volumes_Å3": {"Rb": 25.9, "Ru": 12.3, "O": 12.1, "Cl": 29.4}}, "structure": {"cell": {"a": 7.265, "c": 17.068}, "sites": [["Rb", "4c", 0, 0.5, 0], ["Rb", "4d", 0, 0.5, 0.25], ["Ru", "4e", 0, 0, 0.105], ["O", "2a", 0, 0, 0], ["Cl", "4e", 0, 0, 0.2416], ["Cl", "16m", 0.2314, 0.2314, 0.1145]], "relaxed_in": "r²SCAN+rVV10", "starting_structure": "a guess, made by putting other elements into another crystal's structure, and relaxing or resizing it with learned potentials"}, "ground_state": {"method": "r²SCAN+rVV10", "program": "our DFT code", "energy_above_hull_meV_per_atom": 7, "magnetic_order": "none"}, "notes_on_the_results": {"notes": ["The basins leave out 4% of the cell, where the density is under 0.001 electrons per bohr³.", "The remaining notes are on the crystal's structure and ground state.", "At its size, the gap in r²SCAN+rVV10 is typically 20 to 40% too narrow, by our tests, and can be under half the real one."]}, "run_times": {"this_property": ["Our DFT code, r²SCAN+rVV10 single point with Bader charges (17 atoms, 75 k-points): 24 s on 4 vCPUs (AMD EPYC)."]}}